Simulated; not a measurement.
{"subject": "Segregation of W to the Σ3 (111)[1-10] symmetric tilt boundary of Rh (fcc)", "series": ["Guests at the Σ3 (111)[1-10] symmetric tilt boundary of Rh (fcc), in which the guest changes", "W at the grain boundaries of Rh (fcc), in which the boundary changes", "W at the Σ3 (111)[1-10] symmetric tilt boundary of fcc metals, in which the host changes"], "method": "Plane-wave PAW r²SCAN, at a cutoff of 450 eV, with no spin–orbit coupling, zero-point energy or entropy. The periodic cell has 144 sites and one guest for every 0.75 nm² of the boundary, 9.3 Å from its images. Its size is fixed, and its second boundary, whose atoms are held, is 13.2 Å away. The learned potential PET-MAD proposed forms at the boundary from 15 starts. r²SCAN relaxed 2 of those forms, mostly the likeliest to be lowest. The perfect crystal, in a cell of 108 sites, was searched likewise. The starts had the guest both on sites and in holes, and an atom that it replaces goes to the perfect crystal. A guest beside a vacancy wasn't tried, and a large one may lie lower there. Relaxations ran to 0.015 eV/Å, looser than the program's default, on 6 k-points with a Gaussian smearing of 0.25 eV. Each energy is a single point on 30 k-points, at a smearing of 0.15 eV, with a search for lower electronic states, extrapolated to no smearing. In those the program solves a few k-points and interpolates to the rest, which isn't its default, and the search's trials take a coarser mesh. The other cells' meshes are about as dense. The other methods are such single points on r²SCAN's lowest structures, scaled to their own volume of Rh: PBEsol (360 eV, lengths × 0.9943) and RPBE (360 eV, lengths × 1.0142). Neighbours are an element's atoms up to 1.25 times as far as its nearest. A segregation energy is a form's energy less that of the guest's lowest form in the perfect crystal, so a negative one means that the boundary binds it. Whether the guest would dissolve or precipitate isn't tested.", "known_errors": "In our tests on 14 cases in metals, twice the area moved the lowest segregation energy by 0.04 eV on average (6% of the mean size, and at most 0.20 eV), and the change in the work of separation by 0.05 eV on average (5% of the mean size, and at most 0.39 eV). Harder searches on other potentials found a form over 0.05 eV lower, in the bulk or at the boundary, in none of 40 random cases, and on the faces in 1 of 40.", "lab_check": "This sort missed its lab check, of segregation energies in metals. Differences between guests' enthalpies in one metal were off by 0.43 eV, or 139% of their measured size. The median of three of our higher-energy boundaries stood for a polycrystal. Ours is the lowest site's energy at 0 K, while a measurement is made hot, and averages over many sites.", "clean_boundary": {"method": "r²SCAN", "crystal": "fcc", "sigma": 3, "disorientation_deg": 60.0, "energy_J_m2": 0.133, "excess_volume_A": 0.0, "work_of_separation_J_m2": 4.39, "roomiest_hole_radius_A": 1.9, "roomiest_hole_radius_in_the_bulk_A": 1.9, "repeat_in_coincidence_cells": 1, "found_by": "A search of 3,485 trials on interatomic potentials, ranked by the learned PET-MAD, varied the grains' slide, the boundary's number of atoms and its repeat, at the crystal's composition. r²SCAN relaxed the lowest candidates, and this is the lowest of those that ended soundly, or the simplest that ties with it."}, "in_the_perfect_crystal": [{"form": "in place of Rh", "r²SCAN": {"site_without_the_guest": {"neighbours": "12 Rh at a mean 2.69 Å", "Voronoi_volume_A3": 13.7}, "guest_to_neighbours_A": {"Rh": [2.67, 2.67, 2.67, 2.67, 2.67, 2.67, 2.67, 2.67, 2.67, 2.67, 2.67, 2.67]}, "guest_Voronoi_volume_A3": 13.5, "largest_move_of_the_host_A": 0.03, "guest_Bader_charge_e": 1.19}}], "at_the_boundary": [{"form": "in place of Rh, 2.2 Å from the plane", "such_places_per_nm2": 31.98, "r²SCAN": {"site_without_the_guest": {"neighbours": "12 Rh at a mean 2.69 Å", "Voronoi_volume_A3": 13.7}, "guest_to_neighbours_A": {"Rh": [2.66, 2.66, 2.66, 2.66, 2.66, 2.66, 2.66, 2.66, 2.67, 2.69, 2.69, 2.69]}, "guest_Voronoi_volume_A3": 13.5, "largest_move_of_the_host_A": 0.03, "guest_Bader_charge_e": 1.18, "segregation_energy_eV": -0.06}}, {"form": "in place of Rh, on the plane", "such_places_per_nm2": 15.99, "r²SCAN": {"site_without_the_guest": {"neighbours": "12 Rh at a mean 2.69 Å", "Voronoi_volume_A3": 13.8}, "guest_to_neighbours_A": {"Rh": [2.66, 2.66, 2.66, 2.66, 2.66, 2.66, 2.68, 2.68, 2.68, 2.68, 2.68, 2.68]}, "guest_Voronoi_volume_A3": 13.4, "largest_move_of_the_host_A": 0.03, "guest_Bader_charge_e": 1.17, "segregation_energy_eV": -0.02}}], "lowest_form": {"segregation_energy_eV": {"r²SCAN": -0.06, "PBEsol": -0.07, "RPBE": -0.05}, "agreement": "In r²SCAN and PBEsol the boundary binds the guest. In RPBE the value is within 0.05 eV of zero. They span 0.02 eV, or 29% of the largest."}, "cohesion": {"method": "The cell is parted at the weakest cut that was found for the clean boundary (others may be as weak) by 13 Å of vacuum, with a dipole correction, and relaxed. The change in the work of separation is the guest's energy on the faces less that in its lowest form at the boundary (Rice and Wang's measure), so a positive one strengthens it and a negative one embrittles it. This is ideal brittle parting, with no plasticity, and it matters only as far as the guest gathers there. r²SCAN relaxed 1 of the potential's forms on the faces.", "lab_check": "This sort passed its lab check, of the sign of a guest's effect on cohesion in metals. Most of those measurements are loose, and the size of the change is unchecked.", "doubts": ["Some of these results are doubtful; see the notes after them."], "with_the_guest_in_its_lowest_form_on_or_just_under_either_face": {"form": "in place of Rh, 2.1 Å beneath the outermost plane of a face", "r²SCAN": {"site_without_the_guest": {"neighbours": "12 Rh at a mean 2.68 Å", "Voronoi_volume_A3": 13.5}, "guest_to_neighbours_A": {"Rh": [2.6, 2.6, 2.6, 2.66, 2.66, 2.66, 2.66, 2.66, 2.66, 2.73, 2.73, 2.73]}, "guest_Voronoi_volume_A3": 13.3, "largest_move_of_the_host_A": 0.04, "guest_Bader_charge_e": 1.24, "change_in_work_function_eV": -0.05, "segregation_energy_eV": -0.36}, "change_in_work_of_separation_eV_per_guest": {"r²SCAN": -0.3, "PBEsol": -0.29, "RPBE": -0.29}, "at_this_coverage": {"r²SCAN": {"J_m2": -0.06, "percent_of_the_clean_work": -1.5}}, "agreement": "The methods agree on the sign. In r²SCAN, PBEsol and RPBE it lowers the work of separation of the boundary. They span 0.01 eV, or 3% of the largest."}, "with_the_guest_left_where_that_cut_finds_it": "the same form", "notes_on_the_results": {"doubts": ["In r²SCAN, on the faces, the cell without the guest is magnetic, which may be an artefact."]}}, "structure": {"about": "The lowest form at the boundary, relaxed in r²SCAN, in Å, from the guest outwards. The boundary is normal to z.", "cell": [[8.062, 4.655, 0.0], [-8.062, 4.655, 0.0], [0.0, 0.0, 26.337]], "atoms": "W 0.00 0.00 0.00; Rh -2.66 0.00 -0.03; Rh 1.33 2.31 -0.03; Rh -1.33 -2.31 -0.03; Rh 2.66 0.00 -0.03; Rh 1.35 -0.78 2.16; Rh 0.00 1.56 2.16; Rh 1.33 -2.31 -0.03; Rh -1.33 2.31 -0.03; Rh -1.35 -0.78 2.16; Rh 0.00 -1.54 -2.21; Rh -1.33 0.77 -2.21; Rh 1.33 0.77 -2.21; Rh 2.69 1.55 2.18; Rh -2.70 1.55 2.18; Rh 0.00 -3.11 2.18; Rh -2.69 -1.55 -2.22; Rh 2.70 -1.55 -2.22; Rh 0.00 3.11 -2.22; Rh 0.00 0.00 4.37; Rh 4.03 -0.78 2.17; Rh 1.34 3.88 2.17; Rh -4.03 -0.78 2.17; Rh 4.03 2.33 -0.03; Rh -4.03 2.33 -0.03; Rh 0.00 -4.65 -0.03; Rh -1.34 -3.88 -2.22; Rh -4.03 0.78 -2.22; Rh -2.69 3.10 -2.22; Rh 1.34 -3.88 -2.22; Rh 4.03 0.78 -2.22; Rh -1.34 -0.77 -4.41; Rh 1.34 -0.77 -4.41; Rh 0.00 1.55 -4.41; Rh -2.69 0.01 4.37; Rh -1.34 -2.33 4.37; Rh 2.69 0.01 4.37; Rh 1.35 2.33 4.37; Rh -1.35 2.33 4.37; Rh 1.34 -2.33 4.37; Rh -5.37 0.00 -0.03; Rh 5.37 0.00 -0.03; Rh 0.00 -3.12 -4.44; Rh -2.70 1.56 -4.44; Rh 2.70 1.56 -4.44; Rh 5.37 1.55 2.17; Rh -5.38 1.55 2.17; Rh -5.37 -1.55 -2.22; Rh -2.68 -3.10 -4.42; Rh -4.03 -0.77 -4.42; Rh 2.68 -3.10 -4.42; Rh -1.34 3.88 -4.42; Rh 4.03 -0.77 -4.42; Rh 1.35 3.88 -4.42; Rh -4.03 -2.32 4.37; Rh 4.03 -2.32 4.37; Rh 0.00 4.65 4.37; Rh 0.00 0.00 -6.61; Rh 0.00 -1.55 6.56; Rh -1.34 0.78 6.56; Rh 1.34 0.78 6.56; Rh -5.37 0.00 4.37; Rh 5.38 0.00 4.37; Rh 6.72 -0.78 2.17; Rh -1.34 -2.32 -6.62; Rh -2.68 0.00 -6.62; Rh 1.35 -2.32 -6.62; Rh -1.34 2.33 -6.62; Rh 2.69 0.00 -6.62; Rh 1.35 2.33 -6.62; Rh -2.69 -1.55 6.56; Rh 2.69 -1.55 6.56; Rh 0.00 3.10 6.56; Rh -4.03 0.78 6.56; Rh 4.03 0.78 6.56; Rh -4.03 -2.32 -6.62; Rh 4.03 -2.32 -6.62; Rh -5.37 0.00 -6.61; Rh 5.38 0.00 -6.61; Rh -5.37 -1.55 6.56; Rh 5.37 -1.55 6.56; Rh -1.34 -0.77 8.75; Rh 0.00 1.55 8.75; Rh 1.35 -0.77 8.75; Rh 0.01 -1.55 -8.80; Rh -1.34 0.78 -8.80; Rh 1.35 0.78 -8.80; Rh 0.00 -3.10 8.76; Rh -2.68 1.55 8.76; Rh 2.69 1.55 8.76; Rh -2.68 -1.55 -8.80; Rh 2.69 -1.55 -8.80; Rh 0.00 3.11 -8.80; Rh -6.72 0.77 6.56; Rh 6.72 0.77 6.56; Rh -2.69 -3.10 8.75; Rh -4.03 -0.77 8.75; Rh 4.03 -0.77 8.75; Rh -1.34 -3.88 -8.80; Rh -4.03 0.78 -8.80; Rh 1.35 -3.88 -8.80; Rh 4.04 0.78 -8.80; Rh -5.37 1.55 8.75; Rh -5.37 -1.55 -8.80; Rh -8.06 0.00 -6.62; Rh 5.38 -1.55 -8.80; Rh 0.00 0.00 10.95; Rh -6.72 -0.77 8.75; Rh 6.72 -0.77 8.75; Rh -1.34 -0.77 -11.00; Rh 1.35 -0.77 -11.00; Rh 0.01 1.56 -11.00; Rh -1.34 -2.32 10.95; Rh -2.68 0.00 10.95; Rh -1.34 2.33 10.95; Rh 1.35 -2.32 10.95; Rh 2.69 0.00 10.95; Rh 1.35 2.33 10.95; Rh 0.01 -3.10 -11.00; Rh -2.68 1.56 -11.00; Rh 2.69 1.56 -11.00; Rh -4.02 -0.77 -11.00; Rh -2.68 -3.10 -11.00; Rh 2.69 -3.10 -11.00; Rh 4.04 -0.77 -11.00; Rh -4.03 -2.32 10.95; Rh 0.00 -4.65 10.95; Rh 4.04 -2.32 10.95; Rh -5.37 0.00 10.95; Rh 5.38 0.00 10.95; Rh -6.71 -0.77 -11.00; Rh 6.73 -0.77 -11.00; Rh 0.00 -1.55 13.14; Rh -1.34 0.78 13.14; Rh 1.35 0.78 13.14; Rh -2.68 -1.55 13.14; Rh 2.69 -1.55 13.14; Rh 0.00 3.11 13.14; Rh -1.34 -3.88 13.14; Rh -4.03 0.78 13.14; Rh 1.35 -3.88 13.14; Rh 4.04 0.78 13.14; Rh -5.37 -1.55 13.14; Rh 5.38 -1.55 13.14"}, "run_times": ["relaxations with the learned potential PET-MAD, which propose the guest's sites, 3 runs (108 to 144 atoms): 104 to 139 s each on 16 vCPUs (AMD EPYC).", "r²SCAN relaxation, 8 runs (108 to 144 atoms): 100 to 1,155 s each on 8 vCPUs (AMD EPYC, Intel Xeon).", "r²SCAN single point, with a search for lower electronic states, in the DFT code, 3 runs (108 to 144 atoms): 33 to 108 s each on one H200.", "PBEsol stresses of the perfect crystal, for its lattice, in the DFT code (1 atoms): 6 s on 16 vCPUs (AMD EPYC).", "PBEsol single point, with a search for lower electronic states, in the DFT code, 2 runs (108 atoms): 133 to 144 s each on 8 vCPUs (AMD EPYC).", "RPBE stresses of the perfect crystal, for its lattice, in the DFT code (1 atoms): 5 s on 16 vCPUs (AMD EPYC).", "RPBE single point, with a search for lower electronic states, in the DFT code, 2 runs (108 atoms): 238 to 247 s each on 8 vCPUs (AMD EPYC).", "r²SCAN single point, with a search for lower electronic states, in the DFT code, 2 runs (144 atoms): 61 to 188 s each on one H100.", "r²SCAN single point, with a search for lower electronic states, in the DFT code, 2 runs (144 atoms): 1,300 to 2,917 s each on 16 vCPUs (Intel Xeon).", "PBEsol single point, with a search for lower electronic states, in the DFT code (144 atoms): 458 s on 16 vCPUs (AMD EPYC).", "PBEsol single point, with a search for lower electronic states, in the DFT code, 2 runs (144 atoms): 31 to 54 s each on one H200.", "RPBE single point, with a search for lower electronic states, in the DFT code (144 atoms): 718 s on 16 vCPUs (Intel Xeon).", "RPBE single point, with a search for lower electronic states, in the DFT code, 2 runs (144 atoms): 31 to 49 s each on one H200.", "r²SCAN relaxation (144 atoms): 736 s on 16 vCPUs (AMD EPYC).", "r²SCAN relaxation, 2 runs (144 atoms): 37 to 47 s each on one H100.", "PBEsol single point, with a search for lower electronic states, in the DFT code (144 atoms): 50 s on one H100.", "RPBE single point, with a search for lower electronic states, in the DFT code (144 atoms): 54 s on one H100."]}